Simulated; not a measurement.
{"formula": "Ca2GeB2O7", "space_group": "P-42_1m", "property": "phonon spectrum", "method": {"name": "harmonic phonons by finite displacements in r²SCAN", "program": "The DFT code for the forces and phonopy 4.13 for the interpolation, with our own scripts for the force constants and sums", "known_error": "In our tests of r²SCAN on insulators without moments, the highest optical frequency at Γ, without any longitudinal shift, was typically 1.3% from the measured one (91 crystals) and the entropy at 298 K 1.2% (62), with nine in ten within about 6 and 4%, but one soft polar mode was 30% too low."}, "notes": ["The force constants are from frozen waves at 6 distinct wavevectors, on a superlattice that is at least 9 Å across.", "The LO–TO splitting is from Born charges and ε∞ found by perturbation theory with r²SCAN.", "The optical frequencies at Γ are without the shift of the longitudinal modes.", "On a superlattice under 10 Å across the displacements may be off by 5% or more, since it has few of the long waves on which they rest.", "The sums over the modes are given whether or not the crystal survives to each temperature, and leave out anharmonicity and thermal expansion.", "An instability between the calculated wavevectors could be missed, as could a weak one to a uniform strain.", "The Debye temperature is that of a Debye spectrum with the same mean frequency, and can lie far from the usual one, which rests on the sound waves.", "The dispersion's lines are in the reciprocal axes of the conventional cell, and run from Γ up to the wave that doubles the primitive cell. A point with * is interpolated, which is least sure for the lowest branches, and can make a real mode imaginary. At ζ = 0 the longitudinal modes have their shift for that direction. On a superlattice under 10 Å across, a low mode with * can be off by half or more, as one was in our test of HfVGe.", "The remaining notes are on the crystal's structure and ground state.", "The gap in r²SCAN is typically 20 to 30% too narrow, by our tests."], "structure": {"cell": {"a": 7.247, "c": 4.814}, "sites": [["Ca", "4e", 0.1595, 0.6595, 0.4907], ["Ge", "2a", 0, 0, 0], ["B", "4e", 0.3687, 0.8687, 0.0459], ["O", "2c", 0, 0.5, 0.838], ["O", "4e", 0.355, 0.855, 0.76], ["O", "8f", 0.0792, 0.1851, 0.7978]], "relaxed_in": "r²SCAN", "starting_structure": "a guess, made by putting other elements into another crystal's structure, and relaxing or resizing it with learned potentials"}, "values": {"has_imaginary_modes": false, "highest_frequency_cm-1": 1309, "optical_frequencies_at_gamma_cm-1": [136, 136, 143, 176, 176, 189, 191, 199, 210, 210, 225, 225, 228, 230, 230, 243, 256, 256, 282, 283, 283, 291, 304, 304, 326, 334, 336, 347, 347, 348, 374, 383, 386, 386, 423, 423, 452, 496, 496, 520, 542, 569, 580, 598, 598, 647, 647, 657, 690, 719, 719, 725, 752, 758, 761, 761, 792, 792, 827, 828, 867, 912, 921, 1035, 1035, 1139, 1139, 1184, 1201], "highest_longitudinal_frequency_at_gamma_cm-1": 1308, "frequencies_at_zone_boundary_cm-1": {"X": [94, 94, 107, 107, 161, 161, 172, 172, 183, 183, 196, 196, 207, 207, 222, 222, 230, 230, 255, 255, 263, 263, 287, 287, 298, 298, 311, 311, 334, 334, 344, 344, 374, 374, 415, 415, 424, 424, 431, 431, 496, 496, 508, 508, 568, 568, 612, 612, 671, 671, 685, 685, 725, 725, 743, 743, 755, 755, 777, 777, 847, 847, 870, 870, 912, 912, 1047, 1047, 1145, 1145, 1190, 1190], "Z": [121, 121, 128, 146, 146, 159, 174, 180, 180, 186, 196, 196, 202, 202, 210, 221, 223, 223, 225, 236, 252, 252, 266, 284, 304, 304, 308, 323, 330, 335, 340, 361, 361, 383, 399, 399, 404, 437, 446, 446, 492, 492, 498, 577, 579, 596, 596, 596, 646, 646, 669, 686, 717, 717, 728, 756, 757, 757, 759, 779, 779, 817, 830, 838, 903, 921, 1036, 1036, 1155, 1155, 1219, 1309], "M": [130, 130, 133, 133, 141, 141, 151, 151, 186, 186, 204, 204, 216, 216, 219, 219, 228, 228, 235, 235, 267, 267, 289, 289, 293, 293, 317, 317, 339, 339, 349, 349, 353, 353, 415, 415, 426, 426, 446, 446, 457, 457, 544, 544, 557, 557, 611, 611, 673, 673, 695, 695, 726, 726, 748, 748, 751, 751, 755, 755, 854, 854, 876, 876, 914, 914, 1046, 1046, 1145, 1145, 1188, 1188], "A": [131, 131, 156, 156, 159, 159, 165, 165, 179, 179, 181, 181, 206, 206, 224, 224, 227, 227, 238, 238, 261, 261, 285, 285, 289, 289, 315, 315, 340, 340, 340, 340, 358, 358, 417, 417, 422, 422, 447, 447, 451, 451, 548, 548, 565, 565, 609, 609, 683, 683, 694, 694, 716, 716, 742, 742, 748, 748, 752, 752, 825, 825, 851, 851, 897, 897, 1036, 1036, 1165, 1165, 1244, 1244], "R": [133, 133, 151, 151, 154, 154, 171, 171, 178, 178, 196, 196, 207, 207, 220, 220, 225, 225, 239, 239, 246, 246, 275, 275, 297, 297, 313, 313, 327, 327, 344, 344, 369, 369, 408, 408, 434, 434, 444, 444, 486, 486, 517, 517, 578, 578, 612, 612, 662, 662, 690, 690, 718, 718, 742, 742, 755, 755, 761, 761, 807, 807, 847, 847, 904, 904, 1036, 1036, 1157, 1157, 1257, 1257]}, "dispersion_cm-1": {"(ζ, 0, 0)": {"ζ = 0": [0, 0, 0, 136, 137, 143, 176, 180, 189, 191, 199, 210, 216, 225, 225, 228, 230, 243, 245, 256, 267, 282, 283, 288, 291, 304, 315, 326, 334, 336, 347, 348, 350, 374, 383, 386, 396, 423, 452, 465, 496, 497, 520, 542, 569, 580, 598, 599, 647, 657, 688, 690, 719, 725, 752, 758, 759, 761, 775, 792, 827, 828, 867, 877, 912, 921, 1035, 1055, 1139, 1151, 1184, 1201], "ζ = 1/4*": [50, 58, 95, 127, 139, 146, 171, 175, 185, 191, 198, 206, 214, 216, 223, 228, 232, 234, 252, 260, 263, 271, 278, 293, 297, 303, 313, 319, 334, 335, 338, 346, 360, 381, 396, 402, 405, 422, 444, 456, 493, 495, 513, 529, 567, 572, 605, 608, 655, 667, 683, 695, 713, 729, 750, 752, 753, 759, 775, 784, 836, 838, 870, 874, 912, 916, 1038, 1053, 1141, 1150, 1185, 1198], "ζ = 1/2": [94, 94, 107, 107, 161, 161, 172, 172, 183, 183, 196, 196, 207, 207, 222, 222, 230, 230, 255, 255, 263, 263, 287, 287, 298, 298, 311, 311, 334, 334, 344, 344, 374, 374, 415, 415, 424, 424, 431, 431, 496, 496, 508, 508, 568, 568, 612, 612, 671, 671, 685, 685, 725, 725, 743, 743, 755, 755, 777, 777, 847, 847, 870, 870, 912, 912, 1047, 1047, 1145, 1145, 1190, 1190]}, "(ζ, ζ, 0)": {"ζ = 0": [0, 0, 0, 136, 137, 143, 176, 180, 189, 191, 199, 210, 216, 225, 225, 228, 230, 243, 245, 256, 267, 282, 283, 288, 291, 304, 315, 326, 334, 336, 347, 348, 350, 374, 383, 386, 396, 423, 452, 465, 496, 497, 520, 542, 569, 580, 598, 599, 647, 657, 688, 690, 719, 725, 752, 758, 759, 761, 775, 792, 827, 828, 867, 877, 912, 921, 1035, 1055, 1139, 1151, 1184, 1201], "ζ = 1/4*": [72, 75, 129, 134, 143, 145, 162, 168, 187, 191, 191, 203, 209, 215, 221, 225, 229, 232, 246, 257, 263, 279, 282, 284, 298, 300, 313, 320, 329, 337, 337, 342, 366, 378, 401, 405, 415, 423, 437, 466, 472, 489, 514, 538, 562, 569, 606, 612, 656, 677, 679, 699, 715, 733, 739, 751, 756, 756, 765, 778, 841, 845, 870, 872, 912, 923, 1040, 1050, 1142, 1149, 1186, 1195], "ζ = 1/2": [130, 130, 133, 133, 141, 141, 151, 151, 186, 186, 204, 204, 216, 216, 219, 219, 228, 228, 235, 235, 267, 267, 289, 289, 293, 293, 317, 317, 339, 339, 349, 349, 353, 353, 415, 415, 426, 426, 446, 446, 457, 457, 544, 544, 557, 557, 611, 611, 673, 673, 695, 695, 726, 726, 748, 748, 751, 751, 755, 755, 854, 854, 876, 876, 914, 914, 1046, 1046, 1145, 1145, 1188, 1188]}, "(0, 0, ζ)": {"ζ = 0": [0, 0, 0, 136, 136, 143, 176, 176, 189, 191, 199, 210, 210, 225, 225, 230, 230, 243, 246, 256, 256, 283, 283, 291, 300, 304, 304, 326, 334, 337, 347, 347, 374, 383, 386, 386, 423, 423, 424, 458, 496, 496, 520, 542, 569, 587, 598, 598, 647, 647, 657, 690, 719, 719, 725, 752, 761, 761, 762, 792, 792, 827, 832, 867, 912, 933, 1035, 1035, 1139, 1139, 1184, 1308], "ζ = 1/4*": [72, 72, 127, 141, 151, 151, 164, 172, 172, 188, 208, 208, 214, 214, 216, 222, 232, 236, 240, 240, 247, 267, 267, 270, 303, 303, 309, 322, 328, 342, 356, 356, 375, 383, 393, 393, 408, 436, 436, 447, 494, 494, 504, 565, 574, 592, 597, 597, 647, 647, 662, 688, 718, 718, 726, 755, 759, 759, 759, 785, 785, 822, 830, 853, 907, 927, 1036, 1036, 1147, 1147, 1203, 1308], "ζ = 1/2": [121, 121, 128, 146, 146, 159, 174, 180, 180, 186, 196, 196, 202, 202, 210, 221, 223, 223, 225, 236, 252, 252, 266, 284, 304, 304, 308, 323, 330, 335, 340, 361, 361, 383, 399, 399, 404, 437, 446, 446, 492, 492, 498, 577, 579, 596, 596, 596, 646, 646, 669, 686, 717, 717, 728, 756, 757, 757, 759, 779, 779, 817, 830, 838, 903, 921, 1036, 1036, 1155, 1155, 1219, 1309]}}, "density_of_states": {"bin_width_cm-1": 100, "percent_of_modes": [1, 14, 20, 12, 10, 6, 8, 11, 5, 3, 3, 3, 2, 0]}, "mean_frequency_cm-1": 496, "mean_frequency_by_element_cm-1": {"Ca": 231, "Ge": 306, "B": 785, "O": 516}, "debye_temperature_of_the_mean_frequency_K": 951, "widest_gap_cm-1": 102, "branch_groups": [{"branches": 48, "range_cm-1": [0, 614], "kinetic_energy_percent": {"O": 59, "Ca": 25, "Ge": 11}}, {"branches": 4, "range_cm-1": [646, 699], "kinetic_energy_percent": {"B": 57, "O": 42}}, {"branches": 12, "range_cm-1": [709, 877], "kinetic_energy_percent": {"O": 75, "B": 18}}, {"branches": 2, "range_cm-1": [897, 933], "kinetic_energy_percent": {"B": 80, "O": 19}}, {"branches": 2, "range_cm-1": [1035, 1055], "kinetic_energy_percent": {"O": 76, "B": 22}}, {"branches": 2, "range_cm-1": [1139, 1165], "kinetic_energy_percent": {"B": 70, "O": 30}}, {"branches": 2, "range_cm-1": [1184, 1309], "kinetic_energy_percent": {"B": 71, "O": 29}}], "zero_point_energy_meV_per_atom": 92.2, "vibrational_free_energy_meV_per_atom": {"50 K": 92, "100 K": 91, "200 K": 86, "298 K": 74, "600 K": 8, "1000 K": -131}, "vibrational_entropy_J_per_K_mol_atoms": {"50 K": 0.4, "100 K": 2.5, "200 K": 8.5, "298 K": 14.0, "600 K": 27.4, "1000 K": 39.0}, "isochoric_heat_capacity_J_per_K_mol_atoms": {"50 K": 1.3, "100 K": 5.4, "200 K": 11.9, "298 K": 16.1, "600 K": 21.6, "1000 K": 23.6}, "isochoric_specific_heat_at_298_K_J_per_g_K": 0.673, "mean_on_site_force_constant_N_per_m": {"Ca": 147, "Ge": 605, "B": 453, "O": 316}, "rms_displacement_along_one_axis_at_298_K_Å": {"Ca": 0.074, "Ge": 0.057, "B": 0.067, "O": 0.074}, "rms_displacement_along_one_axis_at_0_K_Å": {"Ca": 0.046, "Ge": 0.033, "B": 0.052, "O": 0.053}, "rms_displacement_by_axis_at_298_K_Å": {"Ca": {"c": 0.074, "perpendicular to c": 0.073}, "Ge": {"c": 0.062, "perpendicular to c": 0.055}, "B": {"c": 0.064, "perpendicular to c": 0.069}, "O": {"c": 0.07, "perpendicular to c": 0.075}}}, "ground_state": {"method": "r²SCAN", "program": "dft", "energy_above_hull_meV_per_atom": 0, "magnetic_order": "none"}, "notes_on_the_results": {"notes": ["The zone's boundary is listed only where a wave doubles the cell. The softest mode there has 39% of its kinetic energy on O, 29% on Ca and 26% on Ge. O moves furthest."]}, "run_times": {"this_property": ["r²SCAN single point (24 atoms, 64 k-points): 25 s on 4 vCPUs (AMD EPYC).", "r²SCAN single point, 92 runs: from 8 s (24 atoms, 64 k-points) to 21 s (48 atoms, 32 k-points) on 16 vCPUs, summing to 24 min.", "r²SCAN DFPT permittivity and Born charges with their ground state (24 atoms, 48 k-points, further k-points of its own for the field's response): 13 s on 16 vCPUs (AMD EPYC).", "phonopy, phonon spectrum and thermal properties from given force constants (24 atoms): 7 s on 4 vCPUs (Intel Xeon).", "phonopy, phonon density of states from given force constants (24 atoms): 2 s on 4 vCPUs (Intel Xeon).", "phonopy, phonon dispersion from given force constants (24 atoms): 2 s on 4 vCPUs (Intel Xeon).", "Together these used 6.5 vCPU-hours."]}}